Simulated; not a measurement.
{"series": "Adsorption of OH on β-Ga₂O₃(010)", "what_changes": "how the surface is ended", "about": "These values are gathered from the members' own records, and the series may have further members that aren't given here. A pair of members is compared in the methods that have both. The methods disagree on it if two put it in opposite orders, each by more than any stated margin, and it's otherwise too close to tell if one is within that margin. Signs are counted likewise. A percentage is null where the mean size is within the margin. Agreement between methods doesn't show that they're right.", "quantities": [{"quantity": "adsorption energy, in eV", "methods_and_checks": ["Plane-wave PAW DFT, with one adsorbate in a periodic slab's cell. A learned potential proposed the poses, r²SCAN+rVV10 relaxed the best, and the other functionals took its lowest structure, which they relaxed again on metals and left as it was elsewhere, so another form may be lower in them. Each value is for the lowest structure found in which the adsorbate stays whole, counted from the clean slab and the free adsorbate, and is negative for binding. A member that reacted in every start, or in effect in its lowest structure, is missing. Reactions weren't searched for and no barrier was calculated, so a member with no remark on a lower product may be only metastable too. Members can also differ in their cell, as each one's coverage shows, and unlike surfaces in their slab's thickness and in how fully they're ended."], "members": [{"member": "bare β-Ga₂O₃(010)", "note": "0.7 per nm²; O bonded to the surface's Ga at 1.93 Å; counted from a metastable form of the clean slab; on a denser k-mesh than usual; this state may have a partly filled band, so its energy may depend more than usual on the coverage; its class is unchecked against measurements; its own record has a doubt", "r²SCAN+rVV10": -3.3, "rev-vdW-DF2": -3.41, "RPBE-D3": -3.13}, {"member": "fluorinated β-Ga₂O₃(010), with 2.9 terminal F and 8.7 bridging F per nm²", "note": "0.7 per nm²; O bonded to the surface's Ga at 1.98 Å, hydrogen-bonded; counted from a metastable form of the clean slab; its class is unchecked against measurements", "r²SCAN+rVV10": -1.47, "rev-vdW-DF2": -1.35, "RPBE-D3": -1.09, "HSE06-D3": -1.27, "ωB97M-V": -1.28}, {"member": "hydroxylated β-Ga₂O₃(010), with 5.8 terminal OH and 5.8 bridging OH per nm²", "note": "0.7 per nm²; O bonded to the surface's Ga at 1.98 Å, hydrogen-bonded; counted from a metastable form of the clean slab; its class is unchecked against measurements", "r²SCAN+rVV10": -1.1, "rev-vdW-DF2": -1.18, "RPBE-D3": -0.98, "HSE06-D3": -0.75, "ωB97M-V": -0.71}], "agreement": {"margin": 0.05, "all methods": {"on_each_member's_sign": {"agree": 3, "disagree": 0}, "on_each_pair's_order": {"agree": 3, "disagree": 0}}, "rev-vdW-DF2 against r²SCAN+rVV10": {"on_each_member's_sign": {"agree": 3, "disagree": 0}, "on_each_pair's_order": {"agree": 3, "disagree": 0}, "mean_difference": -0.0233, "mean_absolute_difference_as_percent_of_the_mean_size": 5.3, "mean_absolute_difference_in_changes_between_members_as_percent_of_their_mean_size": 10.5}, "RPBE-D3 against r²SCAN+rVV10": {"on_each_member's_sign": {"agree": 3, "disagree": 0}, "on_each_pair's_order": {"agree": 3, "disagree": 0}, "mean_difference": 0.223, "mean_absolute_difference_as_percent_of_the_mean_size": 11.4, "mean_absolute_difference_in_changes_between_members_as_percent_of_their_mean_size": 11.8}, "HSE06-D3 against r²SCAN+rVV10": {"on_each_member's_sign": {"agree": 2, "disagree": 0}, "on_each_pair's_order": {"agree": 1, "disagree": 0}, "mean_difference": 0.275, "mean_absolute_difference_as_percent_of_the_mean_size": 21.4, "mean_absolute_difference_in_changes_between_members_as_percent_of_their_mean_size": 40.5}, "ωB97M-V against r²SCAN+rVV10": {"on_each_member's_sign": {"agree": 2, "disagree": 0}, "on_each_pair's_order": {"agree": 1, "disagree": 0}, "mean_difference": 0.29, "mean_absolute_difference_as_percent_of_the_mean_size": 22.6, "mean_absolute_difference_in_changes_between_members_as_percent_of_their_mean_size": 54.1}}}]}